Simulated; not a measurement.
{"material": "I-42d AgGaS₂(101) on F-43m NbFeSb(100)", "family": "junctions of semiconductors and insulators", "design": {"substrate": "NbFeSb", "film": "AgGaS2", "fit": 1}, "method": "One abrupt interface between two stoichiometric slabs in vacuum, at 0 K, with the film strained to the substrate. Indices are on the axes of each space group's standard setting. Each crystal was relaxed beforehand in r²SCAN+rVV10 in VASP. The learned potential PET-MAD ranked its faces and endings, and with D3 chose the arrangement, and but for magnetic metals and some other magnets set the film's thinning and inner displacements and each slab's far face, which DFT holds as they are. r²SCAN+rVV10 in our DFT code (PAW, 480 eV, dipole correction) relaxed up to 6 Å on each side of the interface, and the same atoms of each slab alone, for up to three pairs of endings. The values are those of the pair with the highest work of separation less the cost of its two cuts, which is the potential's less what the bare slabs gain in DFT. Band edges are those of the unstrained bulk crystals in HSE06, plus any spin–orbit shift from r²SCAN in VASP, lined up by the atoms' potentials in each slab's middle, and followed to the interface along any field there.", "check_against_measurements": {"summary": "The valence offsets were compared with published measurements on 103 pairs, whatever face was measured, and the conduction offsets on 40, many of them derived from measured gaps. They were 0.91 and 0.93 eV off (root mean square). Half of the valence offsets were within 0.38 eV, but 19 missed by over 1 eV, and the worst by 3.9 eV. Sorted afterwards, those with a face that is said to be made neutral by a partly filled plane, or with a warning of a field, did no better than predicting no change, and those with a gap of over 6 eV were about 1.2 eV off. The work and the dipole are unchecked. About a fifth of the library was added after this comparison: most of its magnets, ordered alloys and semimetals, every crystal of over 24 atoms, and those with Pr, Nd or a noble gas.", "properties": {"valence offset": {"bar": "missed, with a mean error in a change of 0.92 eV, against a bar of 0.35 and 1.76 for predicting no change", "least_change_taken_as_resolved": "0.95 eV"}, "conduction offset": {"bar": "missed, with a mean error in a change of 0.70 eV, against a bar of 0.35 and 1.42 for predicting no change", "least_change_taken_as_resolved": "0.95 eV"}}}, "known_limit": "Our DFT code often warns that a k-mesh, which is shifted off Γ, lacks the crystal's symmetry. For 107 bulk crystals with that warning, the HSE06 gaps were within 0.1 eV of VASP's. Its effect on the slabs is untested.", "warnings": ["Nothing tests how far the two crystals would react in time, or whether this interface could be grown. Other faces, endings or oxygen contents can give very different values."], "caution": "Some of these results are doubtful; see the notes after them.", "substrate": {"formula": "NbFeSb", "space_group": "F-43m", "lattice_lengths_A": [5.91, 5.91, 5.91], "face": "(100)", "cells_in_the_ending": 2, "outer_planes_before_relaxing": "Fe, Nb₂Sb₂ at 1.5 Å, Fe₂ at 3.0 Å", "on_the_relaxed_bare_face": "each element's outermost atom lies at a depth of 0.0 Å for Fe, 1.0 Å for Sb and 1.2 Å for Nb", "hse06_gap_eV": 1.26, "r2scan_rvv10_gap_without_spin_orbit_coupling_eV": 0.75, "spin_orbit_coupling_included": true, "bare_ionisation_energy_eV": 4.49, "bare_electron_affinity_eV": 3.23}, "film": {"formula": "AgGaS2", "space_group": "I-42d", "lattice_lengths_A": [5.735, 5.735, 10.313], "face": "(101)", "cells_in_the_ending": 1, "outer_planes_before_relaxing": "S, Ga at 0.4 Å, S at 1.1 Å, Ga at 1.7 Å", "on_the_relaxed_bare_face": "each element's outermost atom lies at a depth of 0.0 Å for S, 1.0 Å for Ga and 2.8 Å for Ag", "note": "The lattice lengths are the unstrained crystal's, and the bare levels the strained film's.", "hse06_gap_eV": 2.27, "r2scan_rvv10_gap_without_spin_orbit_coupling_eV": 1.56, "spin_orbit_coupling_included": true, "bare_ionisation_energy_eV": 6.59, "bare_electron_affinity_eV": 4.32}, "fit": "2 cells of AgGaS₂(101) on 4 of NbFeSb(100), with [010] along [001], in 69.9 Å² and 176 atoms; the film is strained by +3.1% and +0.2% in the plane and −2.0% along its normal", "values": {"valence_offset_eV": -0.61, "conduction_offset_eV": 0.4, "work_of_separation_J_per_m2": 1.91, "shortest_distance_across_A": 2.26, "interface_dipole_eV": 1.49, "alignment": "straddling (type I), with the lower conduction edge in NbFeSb and the higher valence edge in NbFeSb"}, "standard_errors": {}, "definitions": {"valence_offset_eV": "The film's valence edge less the substrate's.", "conduction_offset_eV": "The film's conduction edge less the substrate's.", "work_of_separation_J_per_m2": "The energy to part the interface into two relaxed slabs, with the film still strained.", "shortest_distance_across_A": "The shortest distance between an atom of the substrate and one of the film.", "interface_dipole_eV": "How far joining raises the film's levels against the substrate's, from where a common vacuum level puts them."}, "search": ["the learned potential PET-MAD, with D3's dispersion, relaxed 32 placings of 2 pairs of endings, and has a work of separation of 1.73 J/m² for this one", "NbFeSb(100) is made neutral by a partly filled outer plane, and ends, before relaxing and in 2 cells of its face, in Fe, Nb₂Sb₂ at 1.5 Å, Fe₂ at 3.0 Å", "AgGaS₂ ends, before relaxing and in one cell of its face, in S, Ga at 0.4 Å, S at 1.1 Å, Ga at 1.7 Å"], "other_endings": ["in the same DFT with AgGaS₂ ending in Ag, S at 0.6 Å, Ag at 1.3 Å, S at 2.1 Å, which ranks 0.20 J/m² behind: valence offset −0.53 eV, conduction offset +0.49 eV, dipole +1.24 eV and work of separation 1.70 J/m², with a bare ionisation energy of 6.26 eV for AgGaS₂ and S–Fe nearest across (its joined cell's furthest atom, of Ag, moved 0.80 Å; less sure, for next to no gap in the joined cell and states deep in a bare slab's gap)"], "bonding": "shortest distance across 2.26 Å (S–Fe, the film's atom first); contacts within 1.17 times their covalent radii and 0.7 Å of both atoms' shortest: S–Fe 5.7 per nm² at 2.26–2.48 Å, S–Nb 2.9 per nm² at 2.45–2.63 Å, Ga–Nb 2.9 per nm² at 2.64–2.73 Å, Ga–Fe 2.9 per nm² at 2.82–2.93 Å", "structure": {"cell_A": [[4.179, 4.179, 0.0], [-8.358, 8.358, 0.0], [0.0, 0.0, 61.44]], "symbols": "Fe Nb Sb Nb Sb Fe Fe Nb Sb Nb Sb Fe Fe Nb Sb Nb Sb Fe Fe Nb Sb Nb Sb Fe Fe Nb Sb Nb Sb Fe Fe Nb Sb Nb Sb Fe Fe Nb Sb Nb Sb Fe Fe Nb Sb Nb Sb Fe Fe Nb Sb Nb Sb Fe Fe Nb Sb Nb Sb Fe Fe Nb Sb Nb Sb Fe Fe Nb Sb Nb Sb Fe Fe Nb Sb Nb Sb Fe Fe Nb Sb Nb Sb Fe Fe Nb Sb Nb Sb Fe Fe Nb Sb Nb Sb Fe Ag S Ag S Ga S Ga S Ag S Ag S Ga S Ga S Ag S Ag S Ga S Ga S Ag S Ag S Ga S Ga S Ag S Ag S Ga S Ga S Ag S Ag S Ga S Ga S Ag S Ag S Ga S Ga S Ag S Ag S Ga S Ga S Ag S Ag S Ga S Ga S Ag S Ag S Ga S Ga S", "substrate_atoms": 96, "positions_from_the_learned_potential_A": [[2.09, 4.18, 6.94], [-2.09, 6.47, 8.26], [-0.23, 4.18, 7.94], [2.09, 6.07, 8.26], [-8.14, 8.36, 7.94], [-0.0, 2.09, 9.62], [0.0, 6.27, 9.62], [-4.17, 4.18, 11.03], [2.09, 6.27, 11.12], [-0.01, 4.18, 11.03], [-2.09, 6.27, 11.12], [2.09, 4.18, 12.56], [-2.09, 4.18, 12.56], [-6.27, 10.45, 14.03], [-0.0, 4.18, 14.03], [2.09, 6.27, 14.03], [0.0, 0.0, 14.03], [0.0, 2.09, 15.51], [-0.0, 6.27, 15.51], [-0.0, 0.0, 16.99], [2.09, 6.27, 16.99], [0.0, 4.18, 16.99], [-6.27, 10.45, 16.99], [2.09, 4.18, 18.47], [-2.09, 4.18, 18.47], [-2.09, 6.27, 19.94], [0.0, 4.18, 19.94], [-2.09, 2.09, 19.94], [-4.18, 4.18, 19.94], [-0.0, 2.09, 21.42], [-0.0, 6.27, 21.42], [-0.0, 0.0, 22.9], [-2.09, 2.09, 22.9], [0.0, 4.18, 22.9], [-6.27, 10.45, 22.9], [2.09, 4.18, 24.38], [-2.09, 4.18, 24.38], [2.09, 2.1, 25.81], [0.0, 4.19, 25.88], [-2.08, 2.09, 25.88], [0.0, 0.01, 25.83], [0.01, 2.1, 27.3], [0.03, 6.27, 27.36], [-8.32, 8.34, 28.75], [-2.01, 2.09, 28.89], [0.1, 4.23, 28.89], [-2.08, 6.3, 28.83], [-1.99, 4.21, 30.16], [-2.09, 8.36, 6.94], [2.09, 2.29, 8.26], [-4.41, 8.36, 7.94], [-2.09, 10.25, 8.26], [-3.96, 4.18, 7.94], [-4.18, 6.27, 9.62], [-4.18, 10.45, 9.62], [-8.35, 8.36, 11.03], [-2.09, 10.44, 11.12], [-4.19, 8.36, 11.03], [2.09, 2.09, 11.12], [-2.09, 8.36, 12.56], [-6.27, 8.36, 12.56], [-2.09, 6.27, 14.03], [-4.18, 8.36, 14.03], [-6.27, 6.27, 14.03], [-4.18, 4.18, 14.03], [-4.18, 6.27, 15.51], [-4.18, 10.45, 15.51], [-4.18, 4.18, 16.99], [-6.27, 6.27, 16.99], [-4.18, 8.36, 16.99], [-2.09, 6.27, 16.99], [-2.09, 8.36, 18.47], [-6.27, 8.36, 18.47], [-6.27, 10.45, 19.94], [-4.18, 8.36, 19.94], [-6.27, 6.27, 19.94], [-8.36, 8.36, 19.94], [-4.18, 6.27, 21.42], [-4.18, 10.45, 21.42], [-4.18, 4.18, 22.9], [-6.27, 6.27, 22.9], [-4.18, 8.36, 22.9], [-2.09, 6.27, 22.9], [-2.09, 8.36, 24.38], [-6.27, 8.36, 24.38], [-2.09, 6.27, 25.86], [-4.18, 8.36, 25.86], [-2.1, 10.44, 25.86], [0.0, 8.35, 25.85], [-4.2, 6.26, 27.34], [-4.17, 10.46, 27.28], [0.01, 8.34, 28.8], [-2.16, 10.31, 28.85], [-4.25, 8.22, 28.85], [2.11, 2.11, 28.71], [-6.25, 8.35, 30.2], [-4.66, 10.72, 54.05], [-5.0, 8.45, 54.5], [-0.76, 2.43, 53.22], [-8.26, 8.44, 52.78], [-5.95, 8.18, 52.5], [0.68, 3.91, 51.82], [2.83, 3.45, 51.17], [-5.38, 9.57, 50.73], [-0.86, 2.98, 50.01], [3.35, 4.69, 49.33], [-6.72, 8.77, 48.69], [-0.09, 4.28, 47.94], [2.15, 4.11, 47.48], [-5.77, 10.31, 46.88], [-3.6, 9.87, 46.28], [-1.35, 1.36, 45.82], [-7.3, 9.36, 45.07], [-3.03, 11.07, 44.42], [1.53, 4.71, 43.78], [1.89, 2.3, 43.02], [-4.23, 10.5, 42.57], [-1.7, 2.07, 41.97], [0.46, 1.63, 41.36], [-7.74, 7.75, 40.91], [0.94, 5.3, 40.16], [1.03, 2.83, 39.51], [-4.86, 11.09, 38.87], [-2.41, 2.42, 38.11], [-0.17, 2.26, 37.66], [-8.09, 8.45, 37.06], [-5.93, 8.02, 36.45], [0.28, 3.69, 35.89], [2.71, 3.46, 35.41], [-5.21, 9.38, 34.85], [-0.93, 3.16, 33.43], [3.58, 4.75, 33.37], [-6.7, 8.86, 33.31], [-0.23, 4.64, 31.5], [3.66, 3.7, 31.31], [-6.07, 10.14, 31.59], [-2.57, 4.45, 54.05], [1.27, 6.36, 54.5], [-2.85, 8.7, 53.22], [-1.99, 6.35, 52.78], [0.32, 6.09, 52.5], [-5.59, 6.0, 51.82], [-3.44, 5.54, 51.17], [-3.29, 3.3, 50.73], [-2.95, 9.24, 50.01], [-2.92, 6.78, 49.33], [-0.45, 6.68, 48.69], [-6.36, 6.37, 47.94], [-4.12, 6.2, 47.48], [-3.68, 4.04, 46.88], [-1.52, 3.6, 46.28], [-3.44, 7.63, 45.82], [-1.03, 7.27, 45.07], [-0.94, 4.8, 44.42], [-4.74, 6.8, 43.78], [-4.38, 4.39, 43.02], [-2.14, 4.23, 42.57], [-3.79, 8.33, 41.97], [-1.63, 7.9, 41.36], [-1.47, 5.66, 40.91], [-5.32, 7.38, 40.16], [-1.06, 9.1, 39.51], [-2.77, 4.83, 38.87], [-4.5, 8.69, 38.11], [-2.26, 8.52, 37.66], [-1.82, 6.36, 37.06], [0.34, 5.93, 36.45], [-5.71, 5.79, 35.98], [-3.28, 5.33, 35.14], [0.84, 7.05, 34.46], [-2.79, 9.32, 33.87], [-2.66, 6.93, 33.21], [-0.48, 6.69, 32.6], [-6.32, 6.93, 32.16], [-4.01, 6.9, 31.3], [-3.96, 4.32, 31.25]], "relaxed_positions_A": [[2.09, 4.18, 6.94], [-2.09, 6.47, 8.26], [-0.23, 4.18, 7.94], [2.09, 6.07, 8.26], [-8.14, 8.36, 7.94], [-0.0, 2.09, 9.62], [0.0, 6.27, 9.62], [-4.17, 4.18, 11.03], [2.09, 6.27, 11.12], [-0.01, 4.18, 11.03], [-2.09, 6.27, 11.12], [2.09, 4.18, 12.56], [-2.09, 4.18, 12.56], [-6.27, 10.45, 14.03], [0.0, 4.18, 14.03], [2.09, 6.27, 14.03], [0.0, 0.0, 14.03], [0.0, 2.09, 15.51], [0.0, 6.27, 15.51], [0.0, 0.0, 16.99], [2.09, 6.27, 16.99], [0.0, 4.18, 16.99], [-6.27, 10.45, 16.99], [2.09, 4.18, 18.47], [-2.09, 4.18, 18.47], [-2.09, 6.27, 19.94], [0.0, 4.18, 19.94], [-2.09, 2.09, 19.94], [-4.18, 4.18, 19.94], [0.0, 2.09, 21.42], [0.0, 6.27, 21.42], [0.0, 0.0, 22.9], [-2.09, 2.09, 22.9], [0.0, 4.18, 22.9], [-6.27, 10.45, 22.9], [2.09, 4.18, 24.38], [-2.09, 4.18, 24.38], [2.09, 2.09, 25.81], [0.01, 4.18, 25.89], [-2.08, 2.09, 25.86], [-0.0, 0.01, 25.83], [-0.0, 2.09, 27.31], [0.01, 6.27, 27.36], [-8.33, 8.33, 28.76], [-2.03, 2.09, 28.83], [0.07, 4.24, 28.95], [-2.1, 6.26, 28.8], [-2.01, 4.19, 30.17], [-2.09, 8.36, 6.94], [2.09, 2.29, 8.26], [-4.41, 8.36, 7.94], [-2.09, 10.25, 8.26], [-3.96, 4.18, 7.94], [-4.18, 6.27, 9.62], [-4.18, 10.45, 9.62], [-8.35, 8.36, 11.03], [-2.09, 10.44, 11.12], [-4.19, 8.36, 11.03], [2.09, 2.09, 11.12], [-2.09, 8.36, 12.56], [-6.27, 8.36, 12.56], [-2.09, 6.27, 14.03], [-4.18, 8.36, 14.03], [-6.27, 6.27, 14.03], [-4.18, 4.18, 14.03], [-4.18, 6.27, 15.51], [-4.18, 10.45, 15.51], [-4.18, 4.18, 16.99], [-6.27, 6.27, 16.99], [-4.18, 8.36, 16.99], [-2.09, 6.27, 16.99], [-2.09, 8.36, 18.47], [-6.27, 8.36, 18.47], [-6.27, 10.45, 19.94], [-4.18, 8.36, 19.94], [-6.27, 6.27, 19.94], [-8.36, 8.36, 19.94], [-4.18, 6.27, 21.42], [-4.18, 10.45, 21.42], [-4.18, 4.18, 22.9], [-6.27, 6.27, 22.9], [-4.18, 8.36, 22.9], [-2.09, 6.27, 22.9], [-2.09, 8.36, 24.38], [-6.27, 8.36, 24.38], [-2.09, 6.26, 25.85], [-4.18, 8.35, 25.87], [-2.1, 10.44, 25.86], [-0.01, 8.35, 25.86], [-4.21, 6.25, 27.36], [-4.17, 10.46, 27.29], [-0.03, 8.29, 28.86], [-2.17, 10.31, 28.85], [-4.27, 8.24, 28.88], [2.09, 2.12, 28.7], [-6.27, 8.38, 30.2], [-4.68, 10.72, 54.1], [-5.02, 8.44, 54.55], [-0.78, 2.43, 53.27], [-8.28, 8.43, 52.83], [-5.97, 8.18, 52.55], [0.66, 3.91, 51.87], [2.81, 3.44, 51.22], [-5.4, 9.56, 50.78], [-0.88, 2.97, 50.06], [3.33, 4.68, 49.38], [-6.74, 8.77, 48.74], [-0.11, 4.27, 47.98], [2.13, 4.11, 47.53], [-5.79, 10.3, 46.93], [-3.63, 9.87, 46.33], [-1.37, 1.36, 45.87], [-7.32, 9.35, 45.12], [-3.06, 11.07, 44.47], [1.5, 4.71, 43.83], [1.86, 2.3, 43.07], [-4.25, 10.49, 42.62], [-1.73, 2.06, 42.02], [0.44, 1.63, 41.41], [-7.76, 7.74, 40.96], [0.92, 5.29, 40.21], [1.01, 2.82, 39.56], [-4.88, 11.09, 38.92], [-2.43, 2.41, 38.16], [-0.19, 2.25, 37.7], [-8.11, 8.45, 37.11], [-5.95, 8.01, 36.5], [0.28, 3.69, 35.95], [2.71, 3.44, 35.42], [-5.22, 9.36, 34.89], [-0.89, 3.18, 33.55], [3.58, 4.77, 33.41], [-6.7, 8.86, 33.32], [-0.26, 4.58, 31.54], [3.59, 3.8, 31.31], [-6.01, 10.14, 31.62], [-2.6, 4.45, 54.1], [1.25, 6.35, 54.55], [-2.87, 8.7, 53.27], [-2.01, 6.34, 52.83], [0.29, 6.09, 52.55], [-5.61, 6.0, 51.87], [-3.46, 5.53, 51.22], [-3.31, 3.29, 50.78], [-2.97, 9.24, 50.06], [-2.94, 6.77, 49.38], [-0.47, 6.68, 48.74], [-6.38, 6.36, 47.98], [-4.14, 6.2, 47.53], [-3.7, 4.04, 46.93], [-1.54, 3.6, 46.33], [-3.46, 7.63, 45.87], [-1.05, 7.27, 45.12], [-0.97, 4.8, 44.47], [-4.77, 6.8, 43.83], [-4.41, 4.39, 43.07], [-2.16, 4.23, 42.62], [-3.82, 8.33, 42.02], [-1.65, 7.9, 41.41], [-1.49, 5.65, 40.96], [-5.35, 7.38, 40.21], [-1.08, 9.09, 39.56], [-2.79, 4.82, 38.92], [-4.52, 8.68, 38.16], [-2.28, 8.52, 37.7], [-1.84, 6.36, 37.11], [0.32, 5.92, 36.5], [-5.73, 5.78, 36.04], [-3.3, 5.31, 35.18], [0.84, 7.02, 34.51], [-2.79, 9.34, 33.9], [-2.65, 6.93, 33.27], [-0.47, 6.66, 32.62], [-6.28, 6.92, 32.2], [-3.98, 7.27, 31.41], [-3.99, 4.27, 31.29]], "largest_force_eV_per_A": 0.064}, "notes_on_the_results": {"warnings": ["Alone, the slab of NbFeSb has states deep in its gap, as a face that isn't fully reconstructed does. Its bare levels, the dipole and the work may therefore be far from a real surface's, and so may the line-up where the crystals hardly bond.", "The joined cell has next to no gap in r²SCAN, so the offsets depend on how the states there are filled.", "The joined cell has rearranged, moving an atom of Ga in AgGaS₂ by 1.3 Å, and another search could end elsewhere.", "The crystals have begun to react or mix, and the values include that. These atoms have lost at least half of their shortest bonds to their own crystal, and are bonded to the other: 1 S of AgGaS₂ (from Ga to Fe)."]}, "run_times": ["structure search with the learned potential PET-MAD and D3 (176 atoms): 333 s on 16 vCPUs (AMD EPYC).", "r²SCAN+rVV10 potentials and edges of a bulk crystal in our DFT code, 2 runs (3 to 8 atoms): 3 to 6 s each on 16 vCPUs (AMD EPYC).", "HSE06 band edges of a bulk crystal in our DFT code, 2 runs (3 to 8 atoms): 11 s each on 16 vCPUs (AMD EPYC).", "r²SCAN+rVV10 relaxation of a slab in our DFT code, 5 runs (80 to 176 atoms): 145 to 2,914 s each on 16 vCPUs (Intel Xeon).", "r²SCAN+rVV10 single point of a slab in our DFT code, 5 runs (80 to 176 atoms): 43 to 539 s each on 16 vCPUs (Intel Xeon)."]}